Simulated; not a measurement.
{"formula": "La2Ga2Te", "space_group": "R-3m", "property": "plasma frequency and Fermi velocity", "method": {"name": "r²SCAN+rVV10", "program": "The DFT code and BoltzTraP2 26.3.1", "known_error": "In our tests on 28 metals, its plasma frequencies missed the measured ones by 13% in the median and were mostly too high, most of all in the magnets Fe and FeSn, at 1.7 and 2.6 times the measured."}, "notes": ["BoltzTraP2 interpolated the bands from 169 irreducible k-points. The sums over the Fermi surface are at 300 K, without spin–orbit coupling. The plasma frequency is Drude's, unscreened. All electrons are taken to have one mean free path λ, which isn't calculated. Correlations that make electrons heavier are left out."], "values": {"plasma_frequency_eV": 2.14, "rms_fermi_velocity_1e5_m_per_s": 4.3, "resistivity_times_mean_free_path_1e-16_ohm_m2": 49.8, "lowest_plasma_frequency_eV": 2.05, "highest_plasma_frequency_eV": 2.33, "resistivity_times_mean_free_path_along_best_axis_1e-16_ohm_m2": 42.7, "resistivity_times_mean_free_path_along_worst_axis_1e-16_ohm_m2": 54.3}, "structure": {"cell": {"a": 4.347, "c": 25.372}, "sites": [["La", "6c", 0, 0, 0.4149], ["Ga", "6c", 0, 0, 0.1776], ["Te", "3a", 0, 0, 0]], "relaxed_in": "r²SCAN+rVV10", "starting_structure": "a guess, made by putting other elements into another crystal's structure, and relaxing or resizing it with learned potentials"}, "ground_state": {"method": "r²SCAN+rVV10", "program": "dft", "energy_above_hull_meV_per_atom": 0, "magnetic_order": "none"}, "notes_on_the_results": {"notes": ["The plasma frequency is 2.05 eV in the ab plane and 2.33 along c, with a root mean square of 2.14. On their own k-mesh, these sums have 0.26 states per eV and atom at the Fermi level.", "The resistivity times λ is 54.3 × 10⁻¹⁶ Ω m² in the ab plane and 42.7 along c, with a harmonic mean of 49.8."]}, "run_times": {"this_property": ["r²SCAN+rVV10 single point with band energies, 2 runs (5 atoms, 392 k-points): 16 s (bands at 66 k-points) and 29 s (bands at 169 k-points) on 4 vCPUs (AMD EPYC).", "r²SCAN+rVV10 single point with band energies (5 atoms, 392 k-points, bands at 320 k-points): 13 s on 16 vCPUs (AMD EPYC).", "BoltzTraP2, band interpolation and Boltzmann transport, 2 runs (5 atoms, 4 bands): 2 s (66 irreducible k-points) and 3 s (169 irreducible k-points) on 4 vCPUs (Intel Xeon).", "Together these used 6.8 vCPU-minutes."]}}